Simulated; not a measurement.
{"material": "Pnnm Pd₂B(110) on P2₁/c ZrO₂(11-1)", "family": "metals on semiconductors and insulators", "design": {"substrate": "ZrO2", "film": "Pd2B", "fit": 1}, "method": "One abrupt interface between two stoichiometric slabs in vacuum, at 0 K, with the film strained to the substrate. Indices are on the axes of each space group's standard setting. Each crystal was relaxed beforehand in r²SCAN+rVV10 in VASP. The learned potential PET-MAD ranked its faces and endings, and with D3 chose the arrangement, and but for magnetic metals and some other magnets set the film's thinning and inner displacements and each slab's far face, which DFT holds as they are. r²SCAN+rVV10 in our DFT code (PAW, 480 eV, dipole correction) relaxed up to 6 Å on each side of the interface, and the same atoms of each slab alone, for up to three pairs of endings. The values are those of the pair with the highest work of separation less the cost of its two cuts, which is the potential's less what the bare slabs gain in DFT. Band edges are those of the unstrained bulk crystals in HSE06, plus any spin–orbit shift from r²SCAN in VASP, lined up by the atoms' potentials in each slab's middle, and followed to the interface along any field there.", "check_against_measurements": {"summary": "The barriers were compared with published measurements on 249 pairs, whatever face was measured and with a pair's two barriers related by its measured gap, and were 0.45 eV off for electrons and 0.53 for holes (root mean square), with the largest misses on wide gaps. Their differences between two substrates under one metal beat predicting none, though for electrons only narrowly without the gaps of over 5 eV, but those between two metals on one substrate didn't: they were 0.44 eV off against 0.38, though 70% of those measured at 0.2 eV or more had the right sign. The works were compared with those of 62 pairs, mostly from liquid drops on ceramics or glass and then raised by 28% (the median by which the solid metals' calculated surface energies exceed their liquids' measured surface tensions), and were 0.76 J/m² too high on average, most of all on nitrides, SiC and diamond, and their differences were worse than predicting none (1.04 against 0.54 J/m²). The dipole is unchecked. Where two metals' barriers were calculated to differ by 0.65 eV or more, the measured difference was typically a third of that, so a ranking of metals is the calculation's, and may not hold in real contacts. The 25 electron barriers that were calculated at 0.6 eV or less, with 1.5 eV or more for holes, were 0.5 eV too low on average. About a fifth of the library was added after this comparison: most of its magnets, ordered alloys and semimetals, every crystal of over 24 atoms, and those with Pr, Nd or a noble gas. Eleven electron barriers with those metals, seven of them Cr's, were then 0.77 eV off, or 0.43 without Cr on BN, which was 2.2 eV too low. Three more were stopped unfinished.", "properties": {"electron barrier": {"bar": "missed, with an error in a change of substrate of 0.63 eV, against a bar of 0.40 and 1.31 for predicting no change", "least_change_taken_as_resolved": "0.65 eV"}, "hole barrier": {"bar": "missed, with an error in a change of substrate of 0.80 eV, against a bar of 0.40 and 1.71 for predicting no change", "least_change_taken_as_resolved": "0.8 eV"}}, "failed": {"a barrier's change between two metals on one substrate": "an error of 0.44 eV, against a bar of 0.40 and 0.38 for predicting no change", "work of separation": "an error in a change of 1.04 J/m², against a bar of 0.45 and 0.54 for predicting no change"}}, "known_limit": "Against measurements of liquid metals on crystals with a gap, this method's works of separation did worse than predicting no change. They are those of ideal, clean faces, and can be many times the measured ones, above all on diamond, SiC and nitrides.", "warnings": ["Nothing tests how far the two crystals would react in time, or whether this interface could be grown. Other faces, endings or oxygen contents can give very different values."], "substrate": {"formula": "ZrO2", "space_group": "P2_1/c", "lattice_lengths_A": [5.141, 5.22, 5.318], "face": "(11-1)", "cells_in_the_ending": 1, "outer_planes_before_relaxing": "O, O₂ at 0.5 Å, Zr₂O at 1.0 Å, Zr₂O at 1.4 Å", "on_the_relaxed_bare_face": "each element's outermost atom lies at a depth of 0.0 Å for O and 0.9 Å for Zr", "hse06_gap_eV": 5.2, "r2scan_rvv10_gap_without_spin_orbit_coupling_eV": 4.13, "spin_orbit_coupling_included": true, "bare_ionisation_energy_eV": 7.84, "bare_electron_affinity_eV": 2.64}, "film": {"formula": "Pd2B", "space_group": "Pnnm", "lattice_lengths_A": [4.702, 5.133, 3.137], "face": "(110)", "cells_in_the_ending": 1, "outer_planes_before_relaxing": "Pd, Pd at 1.1 Å, B₂ at 1.4 Å, Pd at 1.7 Å", "on_the_relaxed_bare_face": "each element's outermost atom lies at a depth of 0.0 Å for Pd and 1.2 Å for B", "note": "The lattice lengths are the unstrained crystal's, and the bare levels the strained film's.", "bare_work_function_eV": 4.48}, "fit": "4 cells of Pd₂B(110) on 2 of ZrO₂(11-1), with [1-10] along [101], in 89.0 Å² and 240 atoms; the film is strained by +4.8% and −2.8% in the plane and −1.0% along its normal", "values": {"electron_barrier_eV": 1.55, "hole_barrier_eV": 3.65, "work_of_separation_J_per_m2": 0.95, "shortest_distance_across_A": 2.16, "interface_dipole_eV": 0.29}, "standard_errors": {}, "definitions": {"electron_barrier_eV": "The substrate's conduction edge less the Fermi level.", "hole_barrier_eV": "The Fermi level less the substrate's valence edge.", "work_of_separation_J_per_m2": "The energy to part the interface into two relaxed slabs, with the film still strained.", "shortest_distance_across_A": "The shortest distance between an atom of the substrate and one of the film.", "interface_dipole_eV": "How far joining raises the film's levels against the substrate's, from where a common vacuum level puts them."}, "search": ["the learned potential PET-MAD, with D3's dispersion, relaxed 32 placings, and has a work of separation of 1.06 J/m² for this one", "ZrO₂ ends, before relaxing and in one cell of its face, in O, O₂ at 0.5 Å, Zr₂O at 1.0 Å, Zr₂O at 1.4 Å", "Pd₂B ends, before relaxing and in one cell of its face, in Pd, Pd at 1.1 Å, B₂ at 1.4 Å, Pd at 1.7 Å"], "other_endings": [], "bonding": "shortest distance across 2.16 Å (Pd–O, the film's atom first); contacts within 1.17 times their covalent radii and 0.7 Å of both atoms' shortest: Pd–O 4.5 per nm² at 2.16–2.32 Å, Pd–Zr 1.1 per nm² at 3.49 Å", "structure": {"cell_A": [[6.774, 0.0, 0.0], [-0.273, 13.133, 0.0], [0.0, 0.0, 46.08]], "symbols": "O O O Zr O Zr Zr O Zr O O O O O O Zr O Zr Zr O Zr O O O O O O Zr O Zr Zr O Zr O O O O O O Zr O Zr Zr O Zr O O O O O O Zr O Zr Zr O Zr O O O O O O Zr O Zr Zr O Zr O O O O O O Zr O Zr Zr O Zr O O O O O O Zr O Zr Zr O Zr O O O O O O Zr O Zr Zr O Zr O O O O O O Zr O Zr Zr O Zr O O O O O O Zr O Zr Zr O Zr O O O O O O Zr O Zr Zr O Zr O O O Pd Pd B B Pd Pd Pd Pd B B Pd Pd Pd Pd B B Pd Pd Pd Pd B B Pd Pd Pd Pd B B Pd Pd Pd Pd B B Pd Pd Pd Pd B B Pd Pd Pd Pd B B Pd Pd Pd Pd B B Pd Pd Pd Pd B B Pd Pd Pd Pd B B Pd Pd Pd Pd B B Pd Pd Pd Pd B B Pd Pd Pd Pd B B Pd Pd Pd Pd B B Pd Pd Pd Pd B B Pd Pd", "substrate_atoms": 144, "positions_from_the_learned_potential_A": [[4.4, 2.14, 6.83], [1.41, 1.27, 7.27], [6.15, 4.51, 7.36], [6.16, 2.23, 7.72], [6.01, 0.11, 7.75], [4.51, 5.89, 7.99], [1.16, 5.18, 8.27], [3.12, 4.3, 7.97], [3.01, 2.24, 8.26], [3.23, 0.07, 8.79], [1.01, 3.2, 8.97], [4.98, 2.36, 9.32], [4.26, 6.18, 9.96], [1.47, 5.46, 10.35], [2.77, 2.03, 10.55], [6.24, 6.39, 10.89], [6.05, 4.34, 11.04], [1.25, 3.4, 11.13], [4.73, 2.78, 11.32], [6.7, 1.85, 11.44], [2.96, 6.4, 11.59], [3.22, 4.19, 11.91], [4.5, 0.75, 12.09], [4.93, 6.53, 12.47], [1.03, 3.82, 13.15], [4.98, 3.03, 13.53], [2.74, 6.17, 13.72], [2.99, 3.96, 14.05], [2.79, 1.92, 14.21], [4.75, 1.02, 14.32], [1.48, 0.35, 14.47], [-0.09, 6.01, 14.58], [6.49, 3.98, 14.74], [-0.03, 1.76, 15.07], [4.5, 4.9, 15.26], [1.68, 4.11, 15.64], [4.55, 1.4, 16.32], [1.73, 0.62, 16.7], [6.26, 3.75, 16.89], [6.51, 1.54, 17.22], [2.79, 6.07, 17.37], [4.75, 5.17, 17.48], [1.48, 4.5, 17.64], [3.44, 3.6, 17.75], [3.24, 1.56, 17.9], [-0.03, 5.91, 18.24], [1.25, 2.48, 18.43], [5.2, 1.7, 18.8], [4.55, 5.55, 19.49], [1.71, 4.78, 19.87], [3.01, 1.32, 20.06], [6.51, 5.7, 20.36], [6.31, 3.67, 20.57], [1.5, 2.74, 20.61], [4.99, 2.1, 20.8], [0.17, 1.18, 20.9], [3.23, 5.7, 21.05], [3.48, 3.49, 21.38], [4.76, 0.07, 21.63], [5.19, 5.97, 21.97], [1.3, 3.07, 22.63], [5.21, 2.33, 23.0], [2.99, 5.43, 23.17], [3.24, 3.23, 23.6], [3.12, 1.19, 23.99], [5.04, 0.31, 23.71], [4.94, 6.21, 23.94], [0.2, 5.34, 24.0], [0.05, 3.29, 24.21], [0.16, 1.05, 24.47], [4.8, 4.25, 24.66], [1.88, 3.4, 25.09], [0.88, 8.71, 6.83], [4.66, 7.84, 7.27], [2.62, 11.07, 7.36], [2.64, 8.8, 7.72], [2.48, 6.68, 7.75], [0.99, 12.46, 7.99], [4.41, 11.75, 8.27], [6.37, 10.86, 7.97], [6.26, 8.8, 8.26], [6.48, 6.64, 8.79], [4.26, 9.76, 8.97], [1.45, 8.93, 9.32], [0.74, 12.74, 9.96], [4.72, 12.02, 10.35], [6.02, 8.6, 10.55], [2.72, 12.96, 10.89], [2.53, 10.91, 11.04], [4.5, 9.97, 11.13], [1.21, 9.34, 11.32], [3.17, 8.42, 11.44], [6.21, 12.96, 11.59], [6.47, 10.76, 11.91], [0.97, 7.32, 12.09], [1.4, 13.1, 12.47], [4.28, 10.39, 13.15], [1.46, 9.6, 13.53], [5.99, 12.74, 13.72], [6.24, 10.52, 14.05], [6.04, 8.49, 14.21], [1.23, 7.58, 14.32], [4.73, 6.92, 14.47], [3.16, 12.58, 14.58], [2.96, 10.54, 14.74], [3.22, 8.33, 15.07], [0.97, 11.47, 15.26], [4.93, 10.68, 15.64], [1.03, 7.97, 16.32], [4.98, 7.18, 16.7], [2.74, 10.32, 16.89], [2.99, 8.1, 17.22], [6.04, 12.64, 17.37], [1.23, 11.73, 17.48], [4.73, 11.07, 17.64], [-0.09, 10.16, 17.75], [6.49, 8.13, 17.9], [3.22, 12.48, 18.24], [4.5, 9.05, 18.43], [1.68, 8.26, 18.8], [1.03, 12.12, 19.49], [4.97, 11.35, 19.88], [6.25, 7.9, 20.06], [2.99, 12.26, 20.37], [2.77, 10.23, 20.55], [4.73, 9.31, 20.62], [1.46, 8.66, 20.79], [3.41, 7.74, 20.88], [6.49, 12.27, 21.07], [-0.06, 10.05, 21.4], [1.23, 6.63, 21.62], [1.69, 12.47, 22.01], [4.51, 9.63, 22.65], [1.68, 8.85, 22.99], [6.25, 11.99, 23.2], [6.52, 9.83, 23.56], [6.37, 7.78, 24.1], [1.55, 6.87, 23.73], [1.48, 12.72, 24.0], [3.48, 11.9, 24.15], [3.28, 9.8, 24.26], [3.39, 7.6, 24.53], [1.31, 10.74, 24.63], [5.13, 9.93, 25.08], [2.49, 1.35, 39.25], [0.21, 3.0, 38.3], [5.68, 1.35, 38.06], [2.29, 2.99, 38.02], [4.36, 2.98, 37.71], [2.13, 1.34, 36.6], [6.14, 1.36, 35.97], [3.86, 3.0, 34.89], [2.56, 1.35, 34.58], [5.91, 3.0, 34.59], [1.2, 2.97, 34.29], [5.76, 1.35, 33.23], [3.03, 1.35, 32.54], [0.73, 3.01, 31.52], [6.22, 1.35, 31.19], [2.78, 2.99, 31.17], [4.84, 2.98, 30.91], [2.55, 1.35, 29.82], [6.63, 1.4, 29.15], [4.23, 2.86, 28.14], [2.81, 1.36, 27.7], [6.33, 2.97, 27.71], [1.67, 3.1, 27.29], [6.32, 1.24, 26.51], [2.42, 4.63, 39.25], [0.14, 6.28, 38.3], [5.62, 4.63, 38.06], [2.22, 6.27, 38.02], [4.29, 6.27, 37.71], [2.06, 4.62, 36.6], [6.07, 4.64, 35.97], [3.79, 6.29, 34.89], [2.49, 4.63, 34.58], [5.85, 6.28, 34.59], [1.13, 6.25, 34.29], [5.69, 4.64, 33.23], [2.96, 4.63, 32.54], [0.66, 6.28, 31.5], [6.15, 4.63, 31.17], [2.71, 6.27, 31.15], [4.78, 6.25, 30.87], [2.54, 4.61, 29.79], [6.57, 4.61, 29.13], [4.15, 6.45, 28.11], [3.13, 4.65, 27.75], [6.28, 6.29, 27.76], [1.59, 6.2, 27.34], [5.63, 4.66, 26.65], [2.35, 7.92, 39.25], [0.07, 9.56, 38.3], [5.55, 7.91, 38.06], [2.15, 9.55, 38.02], [4.23, 9.55, 37.71], [1.99, 7.91, 36.6], [6.0, 7.93, 35.97], [3.72, 9.57, 34.89], [2.42, 7.91, 34.58], [5.78, 9.57, 34.59], [1.06, 9.54, 34.29], [5.63, 7.92, 33.23], [2.89, 7.91, 32.54], [0.6, 9.56, 31.52], [6.08, 7.91, 31.18], [2.64, 9.56, 31.17], [4.71, 9.53, 30.89], [2.42, 7.92, 29.82], [6.47, 7.92, 29.13], [4.11, 9.49, 28.08], [2.69, 7.93, 27.68], [6.21, 9.56, 27.8], [1.53, 9.64, 27.39], [6.23, 7.89, 26.45], [2.28, 11.2, 39.25], [0.0, 12.85, 38.3], [5.48, 11.2, 38.06], [2.09, 12.84, 38.02], [4.16, 12.83, 37.71], [1.92, 11.19, 36.6], [5.93, 11.21, 35.97], [3.65, 12.85, 34.89], [2.35, 11.19, 34.58], [5.71, 12.85, 34.59], [0.99, 12.82, 34.29], [5.56, 11.2, 33.23], [2.82, 11.2, 32.54], [0.53, 12.85, 31.51], [6.0, 11.19, 31.21], [2.58, 12.84, 31.17], [4.65, 12.83, 30.84], [2.45, 11.2, 29.8], [6.47, 11.15, 29.21], [4.02, 12.97, 28.05], [2.93, 11.22, 27.71], [6.14, 12.81, 27.92], [1.44, 12.75, 27.39], [5.75, 11.25, 26.66]], "relaxed_positions_A": [[4.4, 2.14, 6.83], [1.41, 1.27, 7.27], [6.15, 4.51, 7.36], [6.16, 2.23, 7.72], [6.01, 0.11, 7.75], [4.51, 5.89, 7.99], [1.16, 5.18, 8.27], [3.12, 4.3, 7.97], [3.01, 2.24, 8.26], [3.23, 0.07, 8.79], [1.01, 3.2, 8.97], [4.98, 2.36, 9.32], [4.26, 6.18, 9.96], [1.47, 5.46, 10.35], [2.77, 2.03, 10.55], [6.24, 6.39, 10.89], [6.05, 4.34, 11.04], [1.25, 3.4, 11.13], [4.73, 2.78, 11.32], [6.7, 1.85, 11.44], [2.96, 6.4, 11.59], [3.22, 4.19, 11.91], [4.5, 0.75, 12.09], [4.93, 6.53, 12.47], [1.03, 3.82, 13.15], [4.98, 3.03, 13.53], [2.74, 6.17, 13.72], [2.99, 3.96, 14.05], [2.79, 1.92, 14.21], [4.75, 1.02, 14.32], [1.48, 0.35, 14.47], [-0.09, 6.01, 14.58], [6.49, 3.98, 14.74], [-0.03, 1.76, 15.07], [4.5, 4.9, 15.26], [1.68, 4.11, 15.64], [4.55, 1.4, 16.32], [1.73, 0.62, 16.7], [6.26, 3.75, 16.89], [6.51, 1.54, 17.22], [2.79, 6.07, 17.37], [4.75, 5.17, 17.48], [1.48, 4.5, 17.64], [3.44, 3.6, 17.75], [3.24, 1.56, 17.9], [-0.03, 5.91, 18.24], [1.25, 2.48, 18.43], [5.2, 1.7, 18.8], [4.55, 5.55, 19.49], [1.72, 4.78, 19.86], [3.01, 1.32, 20.05], [6.5, 5.69, 20.38], [6.3, 3.67, 20.55], [1.5, 2.74, 20.63], [4.99, 2.11, 20.82], [0.18, 1.18, 20.9], [3.23, 5.7, 21.06], [3.48, 3.49, 21.38], [4.77, 0.06, 21.63], [5.19, 5.96, 21.98], [1.29, 3.08, 22.63], [5.21, 2.32, 23.0], [2.99, 5.43, 23.17], [3.22, 3.24, 23.63], [3.12, 1.19, 23.96], [5.05, 0.31, 23.74], [4.94, 6.21, 23.97], [0.21, 5.35, 24.0], [0.04, 3.3, 24.22], [0.16, 1.05, 24.47], [4.8, 4.24, 24.64], [1.87, 3.38, 25.1], [0.88, 8.71, 6.83], [4.66, 7.84, 7.27], [2.62, 11.07, 7.36], [2.64, 8.8, 7.72], [2.48, 6.68, 7.75], [0.99, 12.46, 7.99], [4.41, 11.75, 8.27], [6.37, 10.86, 7.97], [6.26, 8.8, 8.26], [6.48, 6.64, 8.79], [4.26, 9.76, 8.97], [1.45, 8.93, 9.32], [0.74, 12.74, 9.96], [4.72, 12.02, 10.35], [6.02, 8.6, 10.55], [2.72, 12.96, 10.89], [2.53, 10.91, 11.04], [4.5, 9.97, 11.13], [1.21, 9.34, 11.32], [3.17, 8.42, 11.44], [6.21, 12.96, 11.59], [6.47, 10.76, 11.91], [0.97, 7.32, 12.09], [1.4, 13.1, 12.47], [4.28, 10.39, 13.15], [1.46, 9.6, 13.53], [5.99, 12.74, 13.72], [6.24, 10.52, 14.05], [6.04, 8.49, 14.21], [1.23, 7.58, 14.32], [4.73, 6.92, 14.47], [3.16, 12.58, 14.58], [2.96, 10.54, 14.74], [3.22, 8.33, 15.07], [0.97, 11.47, 15.26], [4.93, 10.68, 15.64], [1.03, 7.97, 16.32], [4.98, 7.18, 16.7], [2.74, 10.32, 16.89], [2.99, 8.1, 17.22], [6.04, 12.64, 17.37], [1.23, 11.73, 17.48], [4.73, 11.07, 17.64], [-0.09, 10.16, 17.75], [6.49, 8.13, 17.9], [3.22, 12.48, 18.24], [4.5, 9.05, 18.43], [1.68, 8.26, 18.8], [1.03, 12.12, 19.49], [4.97, 11.35, 19.87], [6.26, 7.9, 20.05], [2.99, 12.26, 20.38], [2.77, 10.23, 20.53], [4.74, 9.31, 20.64], [1.47, 8.66, 20.81], [3.42, 7.74, 20.88], [6.49, 12.28, 21.07], [-0.06, 10.06, 21.39], [1.24, 6.63, 21.61], [1.69, 12.47, 22.0], [4.5, 9.65, 22.63], [1.67, 8.85, 22.97], [6.26, 12.0, 23.19], [6.52, 9.84, 23.58], [6.36, 7.78, 24.05], [1.54, 6.87, 23.73], [1.49, 12.73, 24.01], [3.49, 11.9, 24.15], [3.29, 9.79, 24.26], [3.38, 7.61, 24.5], [1.33, 10.74, 24.6], [5.15, 9.92, 25.07], [2.44, 1.34, 39.29], [0.16, 2.98, 38.34], [5.64, 1.33, 38.1], [2.25, 2.97, 38.06], [4.32, 2.97, 37.75], [2.08, 1.33, 36.64], [6.09, 1.35, 36.01], [3.81, 2.99, 34.94], [2.51, 1.33, 34.62], [5.87, 2.98, 34.63], [1.15, 2.96, 34.33], [5.72, 1.34, 33.27], [2.99, 1.33, 32.58], [0.7, 3.01, 31.55], [6.19, 1.35, 31.23], [2.74, 2.98, 31.2], [4.81, 2.97, 30.94], [2.53, 1.34, 29.85], [6.59, 1.39, 29.18], [4.25, 2.85, 28.19], [2.9, 1.35, 27.73], [6.35, 2.99, 27.75], [1.68, 3.06, 27.39], [6.29, 1.27, 26.51], [2.38, 4.62, 39.29], [0.09, 6.26, 38.34], [5.57, 4.62, 38.1], [2.18, 6.26, 38.06], [4.25, 6.25, 37.75], [2.01, 4.61, 36.64], [6.02, 4.63, 36.01], [3.74, 6.27, 34.94], [2.45, 4.61, 34.62], [5.8, 6.27, 34.63], [1.08, 6.24, 34.33], [5.65, 4.62, 33.27], [2.92, 4.62, 32.58], [0.64, 6.27, 31.53], [6.12, 4.62, 31.21], [2.69, 6.25, 31.18], [4.75, 6.25, 30.9], [2.55, 4.6, 29.81], [6.54, 4.63, 29.15], [4.17, 6.44, 28.15], [3.13, 4.65, 27.76], [6.26, 6.29, 27.74], [1.58, 6.23, 27.52], [5.6, 4.65, 26.66], [2.31, 7.9, 39.29], [0.03, 9.55, 38.34], [5.5, 7.9, 38.1], [2.11, 9.54, 38.06], [4.18, 9.53, 37.75], [1.95, 7.89, 36.64], [5.96, 7.91, 36.01], [3.68, 9.55, 34.94], [2.38, 7.9, 34.62], [5.73, 9.55, 34.63], [1.02, 9.52, 34.33], [5.58, 7.91, 33.27], [2.85, 7.9, 32.58], [0.57, 9.55, 31.54], [6.06, 7.9, 31.21], [2.62, 9.55, 31.22], [4.68, 9.53, 30.91], [2.43, 7.91, 29.86], [6.45, 7.92, 29.16], [4.11, 9.54, 28.13], [2.77, 7.94, 27.73], [6.2, 9.56, 27.82], [1.51, 9.59, 27.47], [6.19, 7.91, 26.46], [2.24, 11.19, 39.29], [-0.04, 12.83, 38.34], [5.44, 11.18, 38.1], [2.04, 12.82, 38.06], [4.11, 12.82, 37.75], [1.88, 11.18, 36.64], [5.89, 11.19, 36.01], [3.61, 12.84, 34.94], [2.31, 11.18, 34.62], [5.67, 12.83, 34.63], [0.95, 12.81, 34.33], [5.51, 11.19, 33.27], [2.78, 11.18, 32.58], [0.5, 12.85, 31.54], [5.97, 11.19, 31.24], [2.55, 12.82, 31.2], [4.62, 12.83, 30.87], [2.41, 11.18, 29.84], [6.43, 11.17, 29.23], [4.01, 12.91, 28.09], [2.84, 11.22, 27.74], [6.12, 12.82, 27.93], [1.41, 12.8, 27.5], [5.81, 11.28, 26.64]], "largest_force_eV_per_A": 0.026}, "run_times": ["structure search with the learned potential PET-MAD and D3 (240 atoms): 547 s on 16 vCPUs (AMD EPYC).", "r²SCAN+rVV10 potentials and edges of a bulk crystal in our DFT code (12 atoms): 6 s on 16 vCPUs (AMD EPYC).", "HSE06 band edges of a bulk crystal in our DFT code (12 atoms): 7 s on 16 vCPUs (AMD EPYC).", "r²SCAN+rVV10 relaxation of a slab in our DFT code, 3 runs (96 to 240 atoms): 145 to 2,189 s each on 16 vCPUs (AMD EPYC).", "r²SCAN+rVV10 single point of a slab in our DFT code (240 atoms): 823 s on 60 vCPUs (Intel Xeon).", "r²SCAN+rVV10 single point of a slab in our DFT code, 2 runs (96 to 144 atoms): 195 to 243 s each on 16 vCPUs (AMD EPYC, Intel Xeon)."]}